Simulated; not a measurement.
{"property": "segregation of a dopant, solute or vacancy to a planar fault", "host": "SiC", "host_structure": "zinc-blende", "fault": "coherent twin boundary on (1 1 1)", "guest": "Ga on a site of Si, at a charge of −1", "series": ["Guests on sites of Si at the coherent twin boundary on (1 1 1) in zinc-blende SiC"], "definition": "A segregation energy is that of the cell with the guest at a site, less that with it at the reference, 8.5 Å from the fault's middle. A negative one means that the fault binds the guest. The twin is a rotated one, which keeps the crystal's polarity. The cell has a uniform background of opposite charge, and no free carriers. The record is for this charge alone, which needn't be the stable one. The fault is polar: in r²SCAN an electron's potential energy steps by +0.128 eV across it, as the height rises towards the cation face. So a negative guest lies 0.128 eV higher anywhere above the fault, until free carriers screen the step. Its energies are shifted to count from the crystal on the other side, with the repeated cell's own field taken out. Every method takes r²SCAN's step, so they agree more than they otherwise would.", "method": "r²SCAN, with plane waves and PAW, in a fixed periodic cell of 336 sites, in which the faults lie 18 Å apart and the guest 10.7 Å from its images. The learned potential PET-MAD, which knows no charge, relaxed 24 starts, with the guest or its neighbours pushed off each site. r²SCAN relaxed every atom, from each ideal site, shaken and without symmetry. The plane waves faded out smoothly about a cutoff of 390 eV, with Gaussian smearing of 0.01 eV, and energies are taken to zero width. The k-mesh was 2×2×1, shifted off Γ. The DFT code's search for lower electronic states ran on each final structure, and included magnetic ones. HSE06 and PBEsol repeated the main sites as single points on r²SCAN's structures, at 390 and 390 eV. The structures were scaled by 1.000 for PBEsol, which brings the pure host to that functional's own volume. There is no spin–orbit coupling, and no vibration or temperature. Neighbours are listed out to 2.30 Å, or to 1.22 times the nearest one's distance if that is more.", "known_errors": "No segregation energy has been checked against a measurement. Wider or longer cells moved ten guests' energies by 0.003 eV (3%) on average, and at most by 0.019. A search with about three times the starts, and harder shakes, changed one of 32 cases drawn at random by over 0.01 eV: an interstitial H, by 0.08. None of those guests had a lone pair.", "segregation_energy_on_the_site_nearest_the_fault's_middle_eV": {"r2SCAN": -0.014, "HSE06": -0.018, "PBEsol": -0.016}, "agreement": "The methods agree on the sign. They span 0.004, or 25% of their mean size.", "sites": [{"height_ang": -0.95, "segregation_energy_eV": {"r2SCAN": -0.014, "HSE06": -0.018, "PBEsol": -0.016}, "r2SCAN": {"without_the_guest": {"stacking": "hexagonal", "neighbours_ang": "3 C at 1.888, 1 C at 1.893", "bader_charge_e": 2.88}, "neighbours_ang": "3 C at 1.997, 1 C at 2.004", "move_off_the_site_ang": 0.0, "bader_charge_e": 1.31, "gap_on_a_mesh_that_misses_the_band_edges_eV": 1.76}}, {"height_ang": 1.57, "segregation_energy_eV": {"r2SCAN": 0.107, "HSE06": 0.107, "PBEsol": 0.111}, "r2SCAN": {"without_the_guest": {"stacking": "cubic", "neighbours_ang": "4 C at 1.885", "bader_charge_e": 2.9}, "neighbours_ang": "4 C at 1.999", "move_off_the_site_ang": 0.01, "bader_charge_e": 1.33, "gap_on_a_mesh_that_misses_the_band_edges_eV": 1.76}}, {"height_ang": -3.47, "segregation_energy_eV": {"r2SCAN": -0.004}, "r2SCAN": {"without_the_guest": {"stacking": "cubic", "neighbours_ang": "4 C at 1.886", "bader_charge_e": 2.89}, "neighbours_ang": "3 C at 1.995, 1 C at 2.003", "move_off_the_site_ang": 0.0, "bader_charge_e": 1.31, "gap_on_a_mesh_that_misses_the_band_edges_eV": 1.74}}, {"height_ang": 4.09, "segregation_energy_eV": {"r2SCAN": 0.127}, "r2SCAN": {"without_the_guest": {"stacking": "cubic", "neighbours_ang": "4 C at 1.886", "bader_charge_e": 2.89}, "neighbours_ang": "3 C at 1.996, 1 C at 2.001", "move_off_the_site_ang": 0.0, "bader_charge_e": 1.31, "gap_on_a_mesh_that_misses_the_band_edges_eV": 1.7}}, {"height_ang": 6.6, "segregation_energy_eV": {"r2SCAN": 0.128}, "r2SCAN": {"without_the_guest": {"stacking": "cubic", "neighbours_ang": "4 C at 1.886", "bader_charge_e": 2.89}, "neighbours_ang": "3 C at 1.996, 1 C at 2.002", "move_off_the_site_ang": 0.0, "bader_charge_e": 1.31, "gap_on_a_mesh_that_misses_the_band_edges_eV": 1.68}}, {"height_ang": -8.5, "role": "the reference", "stands_at_eV": 0.0, "r2SCAN": {"without_the_guest": {"stacking": "cubic", "neighbours_ang": "4 C at 1.886", "bader_charge_e": 2.89}, "neighbours_ang": "3 C at 1.996, 1 C at 2.002", "move_off_the_site_ang": 0.0, "bader_charge_e": 1.31, "gap_on_a_mesh_that_misses_the_band_edges_eV": 1.67}}], "clean_fault_r2SCAN": {"energy_mJ_per_m2": -2.4, "expansion_along_the_normal_ang": 0.007, "volume_for_each_site_ang3": 10.34}, "perfect_crystal_r2SCAN": {"space_group": "F-43m (216)", "unstrained_cell_to_which_the_indices_refer": {"a_ang": 4.356, "b_ang": 4.356, "c_ang": 4.356, "alpha": 90.0, "beta": 90.0, "gamma": 90.0}, "bulk_modulus_at_fixed_shape_and_sites_GPa": 227, "unstrained_gap_eV": 1.72}, "structures_r2SCAN": {"about": "The atoms are those nearest the guest, in Å from it, with z along the fault's normal.", "cell_ang": [[9.241, -5.336, 0.0], [0.0, 10.671, 0.0], [0.0, 0.0, 35.227]], "at_a_height_of_-0.95_ang": ["Ga 0.000 0.000 0.000", "C 1.630 0.941 -0.670", "C 0.000 -1.882 -0.670", "C -1.630 0.941 -0.670", "C 0.000 0.000 2.004", "Si 1.556 2.663 -0.011", "Si 3.084 0.016 -0.011", "Si -1.528 -2.679 -0.011", "Si 1.528 -2.679 -0.011", "Si -3.084 0.016 -0.011", "Si -1.556 2.663 -0.011", "Si 1.553 0.897 -2.512", "Si 1.532 0.885 2.528", "Si 0.000 -1.793 -2.512", "Si 0.000 -1.769 2.528", "Si -1.553 0.897 -2.512", "Si -1.532 0.885 2.528"], "at_the_reference": ["Ga 0.000 0.000 0.000", "C 1.630 0.941 -0.664", "C 0.000 -1.882 -0.665", "C -1.630 0.941 -0.665", "C 0.000 0.000 2.002", "Si 1.554 0.897 -2.507", "Si -1.531 -0.884 2.526", "Si 0.000 -1.794 -2.507", "Si 0.000 1.768 2.526", "Si -1.554 0.897 -2.507", "Si 1.555 2.664 -0.010", "Si 3.084 0.014 -0.010", "Si -1.529 -2.678 -0.010", "Si 1.532 -0.884 2.526", "Si 1.530 -2.678 -0.010", "Si -3.084 0.014 -0.010", "Si -1.554 2.664 -0.010"]}, "run_times": ["r²SCAN relaxation of the perfect crystal, in the DFT code (2 atoms): 8 s on 8 vCPUs (AMD EPYC).", "r²SCAN relaxation of a fault, with single points of it and of the perfect crystal, in the DFT code, 2 runs (28 to 56 atoms): 40 to 128 s each on 16 vCPUs (AMD EPYC).", "a search of a guest's sites and forms on the learned potential PET-MAD (336 atoms): 196 s on 16 vCPUs (AMD EPYC).", "r²SCAN runs of the wide cell without a guest, in the DFT code, 2 runs (336 atoms): 23 to 84 s each on 16 vCPUs (AMD EPYC, Intel Xeon).", "r²SCAN relaxation and single point of a guest at one site, in the DFT code, 6 runs (336 atoms): 214 to 559 s each on 16 vCPUs (AMD EPYC, Intel Xeon).", "HSE06 single points on r²SCAN's structures, in the DFT code (336 atoms): 1,822 s on 32 vCPUs (AMD EPYC 9755).", "PBEsol search for the perfect crystal's volume, in the DFT code (2 atoms): 3 s on 8 vCPUs (AMD EPYC).", "PBEsol single points on r²SCAN's structures, in the DFT code, 3 runs (336 atoms): 119 to 231 s each on 16 vCPUs (AMD EPYC, Intel Xeon 6975P-C)."]}